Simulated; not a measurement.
{"subject": "Diffusion of N as an interstitial along the Σ3 (111)[1-10] symmetric tilt boundary of IrAl (CsCl type)", "series": ["Interstitials diffusing along the Σ3 (111)[1-10] symmetric tilt boundary of IrAl (CsCl type), in which the moving element changes", "Diffusion of N as an interstitial along grain boundaries of IrAl (CsCl type), in which the boundary changes"], "method": "Plane-wave PAW r²SCAN, at a cutoff of 570 eV, with no spin–orbit coupling, zero-point energy, tunnelling or entropy. The periodic cell has 128 sites and one defect, 8.5 Å from its images. Its size is fixed, as are the atoms at its second boundary, 14.5 Å away. The perfect crystal's cell has 128 sites, and meshes that are about as dense. The perfect crystal's lowest form was also relaxed in r²SCAN in a cell of 432 sites. That changes its lowest energy by -0.23 eV in r²SCAN, and the segregation energies count from there. PBEsol and RPBE take r²SCAN's change. The perfect crystal's barriers are still the smaller cell's. A learned potential proposed the defect's forms and the hops between them, some of several atoms at once, within about 4.5 Å of the boundary. An optimiser of ours then relaxed on r²SCAN's forces the forms that might be lowest, and the forms and saddles of the lowest routes, aiming at 0.03 eV/Å, on 6 k-points and with a Gaussian smearing of 0.25 eV. Those runs had no spin. Hops in which atoms pass from site to site in a ring round the cell, or that take an antisite about half its width from the rest of the defect, were left out. Each relaxed hop was traced from end to end, in steps that move no atom by more than about 1 Å, so a short one may have no points but its ends and its top. No frequencies were calculated. Each energy is a single point on 32 k-points, with a search for lower electronic states, extrapolated from a smearing of 0.15 eV. There the program solves a few k-points and interpolates to the rest, and the search's trials take a coarser mesh. The other methods are such single points on r²SCAN's deciding structures, on 32 k-points, scaled to their own volume of IrAl: PBEsol (480 eV, lengths × 0.9984) and RPBE (480 eV, lengths × 1.0128). Lengths, charges and moments are r²SCAN's. A route is a chain of hops that carries N on without end, at least partly along the named direction, and its migration barrier is its highest point over that defect's lowest form. Each migration barrier counts from the lowest state in its own cell, so where the boundary binds the mover it can have a higher one than the crystal and still carry more.", "known_errors": "In random cases without a gap, a second search, twice as hard and on another potential, changed the easiest direction's value by 0.03 eV on average (2% of the mean value), and by over 0.1 eV in 4 of 32, and the other direction's by 0.02 eV on average (1% of the mean value), and by over 0.1 eV in 3 of 32. In tests, mostly of metals' grain boundaries, a new search in a cell of about twice the area changed the easiest direction's value by 0.15 eV on average (8% of the mean value), and by over 0.1 eV in 7 of 12, and the other direction's by 0.13 eV on average (6% of the mean value), and by over 0.1 eV in 3 of 11. One ordered boundary or interface at 0 K isn't a real one, which is more disordered and has many routes. Perfect IrAl is barely stable against vacancies, and in r²SCAN slightly unstable. ", "lab_check": "Too few measurements could be compared to pass or fail our migration barriers in conducting compounds. The mean error of r²SCAN was 1.56 eV for 3 loosely measured activation energies of guests in films of TiN (205% of their size, with all of ours too high). Such measurements disagree widely, and a film may have open gaps between its grains.", "clean_boundary": {"method": "r²SCAN", "crystal": "CsCl type", "sigma": 3, "disorientation_deg": 60.0, "energy_J_m2": 1.556, "excess_volume_A": 0.63, "work_of_separation_J_m2": 3.53, "roomiest_hole_radius_A": 2.11, "roomiest_hole_radius_in_the_bulk_A": 1.67, "repeat_in_coincidence_cells": 1, "found_by": "A search of 949 trials on interatomic potentials, ranked by the learned PET-MAD, varied the grains' slide, the boundary's number of atoms and its repeat, at the crystal's composition. r²SCAN relaxed the lowest candidates, and this is the lowest of those that ended soundly, or the simplest that ties with it."}, "in_the_perfect_crystal": [{"defect": "N as an interstitial", "searched": {"PET-MAD": {"starts": 23, "forms": 3, "paths": 97}, "r²SCAN": {"forms": 1, "paths": 4, "further_tops_looked_at": 15}}, "forms": [{"form": "A", "N": {"neighbours_A": {"Al": [1.83, 1.83], "Ir": [1.96, 1.96]}, "next_atom_beyond_those_A": 2.52, "Voronoi_volume_A3": 8.7, "Bader_charge_e": -1.81}, "over_the_lowest_form_eV": {"r²SCAN": 0.0}}], "main_hops": [{"hop": 1, "between_forms": ["A", "A"], "atoms_that_move_A": [["N", 3.25]], "N_at_the_top": {"neighbours_A": {"Al": [1.79, 1.79], "Ir": [2.03, 2.22, 2.26]}, "next_atom_beyond_those_A": 2.7, "Voronoi_volume_A3": 9.2, "Bader_charge_e": -1.75}, "top_over_its_two_ends_eV": {"r²SCAN": [0.48, 0.48]}, "top_over_the_lowest_form_eV": {"r²SCAN": 0.48}}], "lowest_route_in_any_direction": {"hops_in_a_repeat": 2, "repeat_A": 5.99, "highest_hop": 1, "migration_barrier_eV": {"r²SCAN": 0.48, "PBEsol": 0.49, "RPBE": 0.44}}}], "at_the_boundary": [{"defect": "N as an interstitial", "searched": {"PET-MAD": {"starts": 46, "forms": 7, "paths": 56}, "r²SCAN": {"forms": 2, "paths": 4, "further_tops_looked_at": 15}}, "forms": [{"form": "A", "N": {"height_A": 0.0, "neighbours_A": {"Al": [1.89, 2.06, 2.06], "Ir": [2.08, 2.08]}, "next_atom_beyond_those_A": 2.92, "Voronoi_volume_A3": 10.2, "Bader_charge_e": -1.83}, "over_the_lowest_form_eV": {"r²SCAN": 0.0}}], "main_hops": [{"hop": 1, "between_forms": ["A", "A"], "atoms_that_move_A": [["N", 2.56]], "N_at_the_top": {"height_A": 0.0, "neighbours_A": {"Al": [1.84], "Ir": [1.93, 1.93]}, "next_atom_beyond_those_A": 2.56, "Voronoi_volume_A3": 12.0, "Bader_charge_e": -1.35}, "top_over_its_two_ends_eV": {"r²SCAN": [0.39, 0.39]}, "top_over_the_lowest_form_eV": {"r²SCAN": 0.39}}, {"hop": 2, "between_forms": ["A", "A"], "atoms_that_move_A": [["N", 2.07]], "N_at_the_top": {"height_A": 0.0, "neighbours_A": {"Al": [1.85, 2.02, 2.02]}, "next_atom_beyond_those_A": 2.55, "Voronoi_volume_A3": 10.9, "Bader_charge_e": -1.81}, "top_over_its_two_ends_eV": {"r²SCAN": [0.74, 0.74]}, "top_over_the_lowest_form_eV": {"r²SCAN": 0.74}}], "lowest_route_along_[1-10]": {"hops_in_a_repeat": 2, "repeat_A": {"[1-10]": 4.23, "[11-2]": 0.0}, "highest_hop": 2, "migration_barrier_eV": {"r²SCAN": 0.74, "PBEsol": 0.72, "RPBE": 0.68}}, "lowest_route_along_[11-2]": {"hops_in_a_repeat": 2, "repeat_A": {"[1-10]": 2.12, "[11-2]": 3.67}, "highest_hop": 2, "migration_barrier_eV": {"r²SCAN": 0.74, "PBEsol": 0.72, "RPBE": 0.68}}}], "result": {"in the perfect crystal": {"migration_barrier_eV": {"r²SCAN": 0.48, "PBEsol": 0.49, "RPBE": 0.44}}, "along [1-10]": {"migration_barrier_eV": {"r²SCAN": 0.74, "PBEsol": 0.72, "RPBE": 0.68}}, "along [11-2]": {"migration_barrier_eV": {"r²SCAN": 0.74, "PBEsol": 0.72, "RPBE": 0.68}}, "segregation_energy_eV_negative_if_bound": {"r²SCAN": -2.3, "PBEsol": -2.12, "RPBE": -1.99}, "easiest_top_over_the_lowest_state_in_the_perfect_crystal_eV": {"r²SCAN": -1.55, "PBEsol": -1.4, "RPBE": -1.32}, "easiest_direction_less_the_perfect_crystal_eV": {"r²SCAN": 0.26, "PBEsol": 0.23, "RPBE": 0.23}, "agreement": "The methods agree on the sign. In r²SCAN, PBEsol and RPBE the migration barrier is higher along the boundary. They span 0.03 eV, or 12% of the largest.", "with_the_segregation_energy_counted": {"about": "That difference plus the segregation energy is the change in the activation energy of the flux that this defect carries, while it's dilute and in equilibrium with the perfect crystal. A strongly bound one soon fills its sites, and then gains less. Another defect may carry more.", "easiest_direction_less_the_perfect_crystal_eV": {"r²SCAN": -2.04, "PBEsol": -1.89, "RPBE": -1.76}, "agreement": "The methods agree on the sign. In r²SCAN, PBEsol and RPBE that flux has a lower activation energy along the boundary. They span 0.28 eV, or 14% of the largest."}, "log10_rates": {"about": "The common logarithm of (kT/h) exp(−E/kT), per second, with that migration barrier as E. The prefactor is assumed, and entropies and correlation are left out, so it may be off by a few powers of ten. It's for a defect that is already there.", "at_100_C": {"easiest direction": {"r²SCAN": 2.9, "PBEsol": 3.2, "RPBE": 3.7, "spread": 0.8}, "perfect crystal": {"r²SCAN": 6.4, "PBEsol": 6.3, "RPBE": 6.9, "spread": 0.6}}, "at_400_C": {"easiest direction": {"r²SCAN": 7.6, "PBEsol": 7.8, "RPBE": 8.1, "spread": 0.5}, "perfect crystal": {"r²SCAN": 9.6, "PBEsol": 9.5, "RPBE": 9.9, "spread": 0.4}}}}, "structures": {"of": "N as an interstitial, at the boundary, relaxed in r²SCAN", "cell_A": [[8.4672, 0.0, 0.0], [4.2336, 7.3328, 0.0], [0.0, 0.0, 28.9184]], "boundary_at_z_A": 14.46, "symbols": "Al Ir Al Al Ir Al Ir Al Al Ir Al Ir Al Al Ir Al Ir Al Al Ir Ir Al Ir Al Ir Al Ir Al Ir Al Ir Al Ir Al Ir Al Ir Al Ir Al Ir Al Ir Al Ir Al Ir Ir Al Ir Al Ir Al Ir Al Ir Al Ir Al Ir Al Ir Al Ir Al Ir Al Ir Al Ir Al Ir Al Ir Ir Al Ir Al Ir Al Ir Al Ir Al Ir Al Ir Al Ir Al Ir Al Ir Al Ir Al Ir Al Ir Al Ir Ir Al Ir Al Ir Al Ir Al Ir Al Ir Al Ir Al Ir Al Ir Al Ir Al Ir Al Ir Al Ir Al Ir N", "lowest_form_A": [[3.18, 0.61, 0.0], [3.18, 3.06, 1.29], [1.06, 1.83, 1.96], [1.06, 1.83, 26.96], [3.18, 3.06, 27.63], [5.29, 4.28, 0.0], [5.29, 6.72, 1.29], [3.18, 5.5, 1.96], [3.18, 5.5, 26.96], [5.29, 6.72, 27.63], [7.41, 0.61, 0.0], [7.41, 3.06, 1.29], [5.29, 1.83, 1.96], [5.29, 1.83, 26.96], [7.41, 3.06, 27.63], [9.53, 4.28, 0.0], [9.53, 6.72, 1.29], [7.41, 5.5, 1.96], [7.41, 5.5, 26.96], [9.53, 6.72, 27.63], [3.18, 0.61, 2.97], [3.18, 3.06, 3.78], [1.06, 1.83, 4.66], [3.18, 0.61, 5.49], [3.18, 3.06, 6.37], [1.06, 1.84, 7.22], [3.18, 0.61, 8.07], [3.18, 3.06, 8.97], [1.06, 1.84, 9.78], [3.19, 0.62, 10.67], [3.19, 3.04, 11.5], [1.04, 1.87, 12.46], [3.07, 0.62, 13.17], [3.09, 3.12, 14.46], [3.07, 0.62, 15.75], [1.04, 1.87, 16.46], [3.19, 3.04, 17.42], [3.19, 0.62, 18.25], [1.06, 1.84, 19.13], [3.18, 3.06, 19.95], [3.18, 0.61, 20.84], [1.06, 1.84, 21.7], [3.18, 3.06, 22.55], [3.18, 0.61, 23.43], [1.06, 1.83, 24.26], [3.18, 3.06, 25.14], [3.18, 0.61, 25.95], [5.29, 4.28, 2.97], [5.29, 6.72, 3.78], [3.18, 5.5, 4.66], [5.29, 4.28, 5.49], [5.29, 6.72, 6.37], [3.18, 5.5, 7.22], [5.29, 4.28, 8.07], [5.3, 6.72, 8.95], [3.17, 5.5, 9.78], [5.29, 4.27, 10.67], [5.3, 6.72, 11.45], [3.19, 5.48, 12.46], [5.3, 4.28, 13.18], [5.26, 6.71, 14.46], [5.3, 4.28, 15.74], [3.19, 5.48, 16.45], [5.3, 6.72, 17.47], [5.29, 4.27, 18.25], [3.17, 5.5, 19.14], [5.3, 6.72, 19.96], [5.29, 4.28, 20.84], [3.18, 5.5, 21.7], [5.29, 6.72, 22.55], [5.29, 4.28, 23.43], [3.18, 5.5, 24.26], [5.29, 6.72, 25.14], [5.29, 4.28, 25.95], [7.41, 0.61, 2.97], [7.41, 3.06, 3.78], [5.29, 1.83, 4.66], [7.41, 0.61, 5.48], [7.41, 3.06, 6.37], [5.29, 1.84, 7.24], [7.41, 0.61, 8.07], [7.41, 3.06, 8.97], [5.3, 1.84, 9.8], [7.41, 0.62, 10.66], [7.38, 3.06, 11.5], [5.29, 1.79, 12.75], [7.53, 0.56, 13.14], [7.49, 3.31, 14.46], [7.53, 0.56, 15.78], [5.29, 1.79, 16.17], [7.38, 3.06, 17.42], [7.41, 0.62, 18.26], [5.3, 1.84, 19.12], [7.41, 3.06, 19.95], [7.41, 0.61, 20.85], [5.29, 1.84, 21.68], [7.41, 3.06, 22.55], [7.41, 0.61, 23.43], [5.29, 1.83, 24.26], [7.41, 3.06, 25.14], [7.41, 0.61, 25.95], [9.52, 4.28, 2.97], [9.53, 6.72, 3.78], [7.41, 5.5, 4.66], [9.53, 4.28, 5.49], [9.53, 6.72, 6.37], [7.41, 5.5, 7.22], [9.53, 4.28, 8.07], [9.53, 6.73, 8.96], [7.42, 5.5, 9.78], [9.53, 4.28, 10.66], [9.54, 6.75, 11.48], [7.39, 5.52, 12.42], [9.52, 4.32, 13.14], [9.18, 6.56, 14.46], [9.52, 4.32, 15.78], [7.39, 5.52, 16.49], [9.54, 6.75, 17.44], [9.53, 4.28, 18.26], [7.42, 5.5, 19.14], [9.53, 6.73, 19.96], [9.53, 4.28, 20.85], [7.41, 5.5, 21.7], [9.53, 6.72, 22.55], [9.53, 4.28, 23.43], [7.41, 5.5, 24.26], [9.53, 6.72, 25.14], [9.52, 4.28, 25.95], [5.95, 0.84, 14.46]], "top_of_the_easiest_route_A": [[3.18, 0.61, 0.0], [3.18, 3.06, 1.29], [1.06, 1.83, 1.96], [1.06, 1.83, 26.96], [3.18, 3.06, 27.63], [5.29, 4.28, 0.0], [5.29, 6.72, 1.29], [3.18, 5.5, 1.96], [3.18, 5.5, 26.96], [5.29, 6.72, 27.63], [7.41, 0.61, 0.0], [7.41, 3.06, 1.29], [5.29, 1.83, 1.96], [5.29, 1.83, 26.96], [7.41, 3.06, 27.63], [9.53, 4.28, 0.0], [9.53, 6.72, 1.29], [7.41, 5.5, 1.96], [7.41, 5.5, 26.96], [9.53, 6.72, 27.63], [3.18, 0.61, 2.97], [3.18, 3.06, 3.78], [1.06, 1.83, 4.66], [3.18, 0.61, 5.49], [3.18, 3.06, 6.38], [1.06, 1.84, 7.23], [3.18, 0.61, 8.08], [3.18, 3.05, 8.98], [1.06, 1.83, 9.8], [3.18, 0.62, 10.67], [3.2, 3.04, 11.51], [1.06, 1.82, 12.49], [3.11, 0.59, 13.17], [3.07, 3.18, 14.46], [3.12, 0.59, 15.75], [1.06, 1.82, 16.43], [3.2, 3.04, 17.41], [3.18, 0.62, 18.25], [1.06, 1.83, 19.12], [3.18, 3.05, 19.94], [3.18, 0.61, 20.84], [1.06, 1.84, 21.69], [3.18, 3.06, 22.54], [3.18, 0.61, 23.43], [1.06, 1.83, 24.26], [3.18, 3.06, 25.13], [3.18, 0.61, 25.95], [5.29, 4.28, 2.97], [5.29, 6.72, 3.78], [3.18, 5.5, 4.66], [5.29, 4.28, 5.49], [5.29, 6.72, 6.37], [3.18, 5.5, 7.23], [5.29, 4.28, 8.08], [5.29, 6.72, 8.96], [3.18, 5.5, 9.79], [5.3, 4.27, 10.68], [5.3, 6.72, 11.48], [3.18, 5.5, 12.47], [5.3, 4.3, 13.19], [5.3, 6.74, 14.46], [5.3, 4.31, 15.73], [3.18, 5.5, 16.45], [5.3, 6.72, 17.44], [5.3, 4.27, 18.24], [3.18, 5.5, 19.12], [5.29, 6.72, 19.95], [5.29, 4.28, 20.84], [3.18, 5.5, 21.69], [5.29, 6.72, 22.54], [5.29, 4.28, 23.43], [3.18, 5.5, 24.26], [5.29, 6.72, 25.14], [5.29, 4.28, 25.95], [7.41, 0.61, 2.97], [7.41, 3.06, 3.78], [5.29, 1.83, 4.66], [7.41, 0.61, 5.49], [7.41, 3.06, 6.38], [5.29, 1.84, 7.24], [7.41, 0.61, 8.08], [7.41, 3.05, 8.98], [5.3, 1.84, 9.8], [7.41, 0.62, 10.67], [7.39, 3.04, 11.51], [5.3, 1.83, 12.65], [7.48, 0.59, 13.17], [7.52, 3.18, 14.46], [7.47, 0.59, 15.75], [5.3, 1.83, 16.27], [7.39, 3.04, 17.41], [7.41, 0.62, 18.25], [5.3, 1.84, 19.12], [7.41, 3.06, 19.94], [7.41, 0.61, 20.84], [5.29, 1.84, 21.68], [7.41, 3.06, 22.54], [7.41, 0.61, 23.43], [5.29, 1.83, 24.26], [7.41, 3.06, 25.13], [7.41, 0.61, 25.95], [9.52, 4.28, 2.97], [9.53, 6.72, 3.78], [7.41, 5.5, 4.66], [9.53, 4.28, 5.49], [9.53, 6.72, 6.38], [7.41, 5.5, 7.23], [9.53, 4.28, 8.08], [9.53, 6.73, 8.96], [7.41, 5.5, 9.8], [9.53, 4.28, 10.65], [9.53, 6.74, 11.48], [7.41, 5.5, 12.47], [9.53, 4.27, 13.11], [9.54, 6.42, 14.46], [9.53, 4.27, 15.81], [7.41, 5.5, 16.45], [9.53, 6.74, 17.44], [9.53, 4.28, 18.26], [7.41, 5.5, 19.12], [9.53, 6.73, 19.95], [9.53, 4.28, 20.84], [7.41, 5.5, 21.69], [9.53, 6.72, 22.54], [9.53, 4.28, 23.43], [7.41, 5.5, 24.26], [9.53, 6.72, 25.13], [9.52, 4.28, 25.95], [5.29, 0.94, 14.46]]}, "run_times": ["search for forms and paths on the learned potential PET-MAD (129 atoms): 534 s on 16 vCPUs (AMD EPYC).", "r²SCAN relaxations of forms, paths and saddles in the DFT code, 24 runs (129 atoms): 110 to 6,725 s each on 8 vCPUs (AMD EPYC, Intel Xeon).", "search for forms and paths on the learned potential PET-MAD, 14 runs (129 atoms): 2 to 1,736 s each on 8 vCPUs (AMD EPYC, Intel Xeon).", "r²SCAN single point, with a search for lower electronic states, in the DFT code, 8 runs (129 to 433 atoms): 42 to 104 s each on one H100.", "PBEsol stresses of the perfect crystal, for its lattice, in the DFT code (2 atoms): 8 s on 16 vCPUs (AMD EPYC).", "PBEsol single point, with a search for lower electronic states, in the DFT code, 4 runs (129 atoms): 21 to 33 s each on one H100.", "RPBE stresses of the perfect crystal, for its lattice, in the DFT code (2 atoms): 8 s on 16 vCPUs (AMD EPYC).", "RPBE single point, with a search for lower electronic states, in the DFT code, 4 runs (129 atoms): 22 to 34 s each on one H100.", "r²SCAN single point, with a search for lower electronic states, in the DFT code (128 atoms): 44 s on one H200.", "PBEsol single point, with a search for lower electronic states, in the DFT code (128 atoms): 281 s on 16 vCPUs (Intel Xeon).", "RPBE single point, with a search for lower electronic states, in the DFT code (128 atoms): 411 s on 16 vCPUs (Intel Xeon).", "r²SCAN single point, with a search for lower electronic states, in the DFT code (128 atoms): 322 s on 16 vCPUs (AMD EPYC).", "PBEsol single point, with a search for lower electronic states, in the DFT code (128 atoms): 20 s on one H200.", "RPBE single point, with a search for lower electronic states, in the DFT code (128 atoms): 28 s on one H200.", "r²SCAN relaxation (129 atoms): 126 s on 8 vCPUs (AMD EPYC).", "r²SCAN relaxation (433 atoms): 57 s on one H100."]}